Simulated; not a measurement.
{"material": "Fm-3m Ir(100) on P6₃/m Si₃N₄(10-10)", "family": "metals on semiconductors and insulators", "design": {"substrate": "Si3N4", "film": "Ir", "fit": 1}, "method": "One abrupt interface between two stoichiometric slabs in vacuum, at 0 K, with the film strained to the substrate. Indices are on the axes of each space group's standard setting. Each crystal was relaxed beforehand in r²SCAN+rVV10 in VASP. The learned potential PET-MAD ranked its faces and endings, and with D3 chose the arrangement, and but for magnetic metals and some other magnets set the film's thinning and inner displacements and each slab's far face, which DFT holds as they are. r²SCAN+rVV10 in our DFT code (PAW, 480 eV, dipole correction) relaxed up to 6 Å on each side of the interface, and the same atoms of each slab alone, for up to three pairs of endings. The values are those of the pair with the highest work of separation less the cost of its two cuts, which is the potential's less what the bare slabs gain in DFT. Band edges are those of the unstrained bulk crystals in HSE06, plus any spin–orbit shift from r²SCAN in VASP, lined up by the atoms' potentials in each slab's middle, and followed to the interface along any field there.", "check_against_measurements": {"summary": "The barriers were compared with published measurements on 249 pairs, whatever face was measured and with a pair's two barriers related by its measured gap, and were 0.45 eV off for electrons and 0.53 for holes (root mean square), with the largest misses on wide gaps. Their differences between two substrates under one metal beat predicting none, though for electrons only narrowly without the gaps of over 5 eV, but those between two metals on one substrate didn't: they were 0.44 eV off against 0.38, though 70% of those measured at 0.2 eV or more had the right sign. The works were compared with those of 62 pairs, mostly from liquid drops on ceramics or glass and then raised by 28% (the median by which the solid metals' calculated surface energies exceed their liquids' measured surface tensions), and were 0.76 J/m² too high on average, most of all on nitrides, SiC and diamond, and their differences were worse than predicting none (1.04 against 0.54 J/m²). The dipole is unchecked. Where two metals' barriers were calculated to differ by 0.65 eV or more, the measured difference was typically a third of that, so a ranking of metals is the calculation's, and may not hold in real contacts. The 25 electron barriers that were calculated at 0.6 eV or less, with 1.5 eV or more for holes, were 0.5 eV too low on average. About a fifth of the library was added after this comparison: most of its magnets, ordered alloys and semimetals, every crystal of over 24 atoms, and those with Pr, Nd or a noble gas. Eleven electron barriers with those metals, seven of them Cr's, were then 0.77 eV off, or 0.43 without Cr on BN, which was 2.2 eV too low. Three more were stopped unfinished.", "properties": {"electron barrier": {"bar": "missed, with an error in a change of substrate of 0.63 eV, against a bar of 0.40 and 1.31 for predicting no change", "least_change_taken_as_resolved": "0.65 eV"}, "hole barrier": {"bar": "missed, with an error in a change of substrate of 0.80 eV, against a bar of 0.40 and 1.71 for predicting no change", "least_change_taken_as_resolved": "0.8 eV"}}, "failed": {"a barrier's change between two metals on one substrate": "an error of 0.44 eV, against a bar of 0.40 and 0.38 for predicting no change", "work of separation": "an error in a change of 1.04 J/m², against a bar of 0.45 and 0.54 for predicting no change"}}, "known_limit": "Against measurements of liquid metals on crystals with a gap, this method's works of separation did worse than predicting no change. They are those of ideal, clean faces, and can be many times the measured ones, above all on diamond, SiC and nitrides.", "warnings": ["Nothing tests how far the two crystals would react in time, or whether this interface could be grown. Other faces, endings or oxygen contents can give very different values."], "caution": "Some of these results are doubtful; see the notes after them.", "substrate": {"formula": "Si3N4", "space_group": "P6_3/m", "lattice_lengths_A": [7.597, 7.597, 2.903], "face": "(10-10)", "cells_in_the_ending": 1, "outer_planes_before_relaxing": "Si, N₃ at 0.6 Å, Si at 1.1 Å, Si at 1.5 Å", "on_the_relaxed_bare_face": "each element's outermost atom lies at a depth of 0.0 Å for N and 0.2 Å for Si", "hse06_gap_eV": 5.79, "r2scan_rvv10_gap_without_spin_orbit_coupling_eV": 4.97, "spin_orbit_coupling_included": false, "bare_ionisation_energy_eV": 7.41, "bare_electron_affinity_eV": 1.62}, "film": {"formula": "Ir", "space_group": "Fm-3m", "lattice_lengths_A": [3.833, 3.833, 3.833], "face": "(100)", "cells_in_the_ending": 1, "outer_planes_before_relaxing": "Ir, Ir at 1.9 Å", "note": "The lattice lengths are the unstrained crystal's, and the bare levels the strained film's.", "bare_work_function_eV": 5.72}, "fit": "9 cells of Ir(100) on 3 of Si₃N₄(10-10), with [011] along [1-213], in 66.2 Å² and 189 atoms; the film is strained by +2.5% and −2.4% in the plane and +0.1% along its normal", "values": {"electron_barrier_eV": 3.89, "hole_barrier_eV": 1.9, "work_of_separation_J_per_m2": 3.12, "shortest_distance_across_A": 2.04, "interface_dipole_eV": 0.21}, "standard_errors": {}, "definitions": {"electron_barrier_eV": "The substrate's conduction edge less the Fermi level.", "hole_barrier_eV": "The Fermi level less the substrate's valence edge.", "work_of_separation_J_per_m2": "The energy to part the interface into two relaxed slabs, with the film still strained.", "shortest_distance_across_A": "The shortest distance between an atom of the substrate and one of the film.", "interface_dipole_eV": "How far joining raises the film's levels against the substrate's, from where a common vacuum level puts them."}, "search": ["the learned potential PET-MAD, with D3's dispersion, relaxed 32 placings, and has a work of separation of 2.99 J/m² for this one", "Si₃N₄ ends, before relaxing and in one cell of its face, in Si, N₃ at 0.6 Å, Si at 1.1 Å, Si at 1.5 Å"], "other_endings": [], "bonding": "shortest distance across 2.04 Å (Ir–N, the film's atom first); contacts within 1.17 times their covalent radii and 0.7 Å of both atoms' shortest: Ir–N 7.6 per nm² at 2.04–2.37 Å, Ir–Si 7.6 per nm² at 2.26–2.86 Å", "structure": {"cell_A": [[2.903, 7.597, 0.0], [-8.708, 0.0, 0.0], [0.0, 0.0, 44.8]], "symbols": "Si N N N Si Si N N Si Si N N N Si Si N N N Si Si N N Si Si N N N Si Si N N N Si Si N N Si Si N N N Si Si N N N Si Si N N Si Si N N N Si Si N N N Si Si N N Si Si N N N Si Si N N N Si Si N N Si Si N N N Si Si N N N Si Si N N Si Si N N N Si Si N N N Si Si N N Si Si N N N Si Si N N N Si Si N N Si Si N N N Si Ir Ir Ir Ir Ir Ir Ir Ir Ir Ir Ir Ir Ir Ir Ir Ir Ir Ir Ir Ir Ir Ir Ir Ir Ir Ir Ir Ir Ir Ir Ir Ir Ir Ir Ir Ir Ir Ir Ir Ir Ir Ir Ir Ir Ir Ir Ir Ir Ir Ir Ir Ir Ir Ir Ir Ir Ir Ir Ir Ir Ir Ir Ir", "substrate_atoms": 126, "positions_from_the_learned_potential_A": [[-5.08, 7.37, 6.96], [-3.63, 3.79, 6.78], [-3.63, 6.57, 6.9], [-5.08, 1.39, 7.09], [-3.63, 2.33, 7.49], [-3.63, 5.01, 7.86], [-5.08, 5.27, 8.81], [-3.63, 2.35, 9.25], [-5.08, 2.41, 10.19], [-5.08, 5.4, 10.55], [-3.63, 6.23, 10.99], [-5.08, 1.01, 11.21], [-5.08, 3.8, 11.21], [-3.63, 0.22, 11.7], [-5.08, 3.58, 12.94], [-3.63, 7.6, 13.42], [-3.63, 2.78, 13.44], [-5.08, 5.17, 13.64], [-3.63, 6.0, 14.09], [-3.63, 1.38, 14.46], [-5.08, 1.41, 15.41], [-3.63, 6.19, 15.81], [-5.08, 6.22, 16.76], [-5.08, 1.59, 17.13], [-3.63, 2.43, 17.58], [-5.08, 4.82, 17.78], [-5.08, 0.0, 17.8], [-3.63, 4.01, 18.28], [-5.08, 7.38, 19.52], [-3.63, 3.81, 19.99], [-3.63, 6.58, 20.04], [-5.07, 1.38, 20.19], [-3.62, 2.22, 20.63], [-3.63, 5.17, 21.06], [-5.1, 5.19, 22.0], [-3.62, 2.44, 22.34], [-5.05, 2.42, 23.32], [-5.07, 5.22, 23.73], [-3.61, 6.05, 24.08], [-5.06, 0.87, 24.09], [-4.98, 3.7, 24.45], [-3.59, 0.15, 24.65], [-2.18, 7.37, 6.96], [-0.72, 3.79, 6.78], [-0.73, 6.57, 6.9], [-2.18, 1.39, 7.09], [-0.73, 2.33, 7.49], [-0.73, 5.01, 7.86], [-2.18, 5.27, 8.81], [-0.73, 2.35, 9.25], [-2.18, 2.41, 10.19], [-2.18, 5.4, 10.55], [-0.73, 6.23, 10.99], [-2.18, 1.01, 11.21], [-2.18, 3.8, 11.21], [-0.73, 0.22, 11.7], [-2.18, 3.58, 12.94], [-0.73, 7.6, 13.42], [-0.73, 2.78, 13.44], [-2.18, 5.17, 13.64], [-0.73, 6.0, 14.09], [-0.73, 1.38, 14.46], [-2.18, 1.41, 15.41], [-0.73, 6.19, 15.81], [-2.18, 6.22, 16.76], [-2.18, 1.59, 17.13], [-0.73, 2.43, 17.58], [-2.18, 4.82, 17.78], [-2.18, 0.0, 17.8], [-0.73, 4.01, 18.28], [-2.18, 7.38, 19.52], [-0.72, 3.81, 19.98], [-0.72, 6.58, 20.05], [-2.17, 1.38, 20.18], [-0.72, 2.22, 20.61], [-0.72, 5.16, 21.06], [-2.17, 5.16, 22.01], [-0.71, 2.44, 22.3], [-2.15, 2.34, 23.25], [-2.19, 5.16, 23.75], [-0.74, 6.0, 24.3], [-2.15, 0.73, 23.87], [-2.12, 3.6, 24.42], [-0.71, 0.08, 24.57], [0.72, 7.37, 6.96], [-6.53, 3.79, 6.78], [2.18, 6.57, 6.9], [-7.98, 1.39, 7.09], [-6.53, 2.33, 7.49], [-6.53, 5.01, 7.86], [0.73, 5.27, 8.81], [-6.53, 2.35, 9.25], [0.73, 2.41, 10.19], [0.72, 5.4, 10.55], [2.18, 6.23, 10.99], [-7.98, 1.01, 11.21], [0.73, 3.8, 11.21], [-6.53, 0.22, 11.7], [0.73, 3.58, 12.94], [2.18, 7.6, 13.42], [-6.53, 2.78, 13.44], [0.73, 5.17, 13.64], [2.18, 6.0, 14.09], [-6.53, 1.38, 14.46], [-7.98, 1.41, 15.41], [2.18, 6.19, 15.81], [0.73, 6.22, 16.76], [-7.98, 1.59, 17.13], [-6.53, 2.43, 17.58], [0.73, 4.82, 17.78], [-7.98, 0.0, 17.8], [-6.53, 4.01, 18.28], [0.73, 7.38, 19.52], [-6.54, 3.81, 19.99], [2.17, 6.58, 20.05], [-7.97, 1.38, 20.2], [-6.51, 2.22, 20.64], [-6.55, 5.17, 21.06], [0.71, 5.16, 22.06], [-6.49, 2.45, 22.35], [0.74, 2.3, 23.22], [0.71, 5.08, 23.82], [2.14, 5.94, 24.32], [-7.98, 0.71, 23.85], [0.72, 3.48, 24.45], [-6.54, 0.1, 24.58], [1.61, 5.25, 38.02], [-0.17, 4.4, 36.19], [1.61, 5.25, 34.26], [-0.17, 4.41, 32.33], [1.61, 5.23, 30.42], [-0.13, 4.43, 28.43], [1.66, 5.33, 26.59], [-0.97, 6.09, 38.02], [-2.75, 5.25, 36.19], [-0.97, 6.09, 34.26], [-2.75, 5.25, 32.33], [-0.97, 6.08, 30.4], [-2.74, 5.18, 28.42], [-1.0, 6.05, 26.53], [-3.55, 6.93, 38.02], [-5.33, 6.09, 36.19], [-3.55, 6.94, 34.26], [-5.33, 6.09, 32.33], [-3.55, 6.93, 30.38], [-5.31, 6.01, 28.51], [-3.6, 6.97, 26.75], [0.64, 2.71, 38.02], [-1.14, 1.87, 36.19], [0.64, 2.72, 34.26], [-1.14, 1.87, 32.33], [0.66, 2.73, 30.41], [-1.1, 2.01, 28.46], [0.6, 2.84, 26.42], [-1.94, 3.56, 38.02], [-3.72, 2.71, 36.19], [-1.94, 3.56, 34.26], [-3.72, 2.72, 32.33], [-1.93, 3.57, 30.43], [-3.69, 2.75, 28.48], [-2.04, 3.53, 26.44], [-4.52, 4.4, 38.02], [-6.3, 3.56, 36.19], [-4.52, 4.4, 34.26], [-6.3, 3.56, 32.33], [-4.52, 4.4, 30.42], [-6.29, 3.55, 28.45], [-4.62, 4.23, 26.46], [-0.33, 0.18, 38.02], [0.8, 6.93, 36.19], [-0.33, 0.18, 34.26], [0.8, 6.94, 32.33], [-0.32, 0.19, 30.38], [0.81, 6.91, 28.54], [-0.34, 0.22, 26.8], [-2.91, 1.02, 38.02], [-4.68, 0.18, 36.19], [-2.91, 1.03, 34.26], [-4.68, 0.18, 32.33], [-2.9, 1.04, 30.39], [-4.67, 0.15, 28.51], [-2.92, 0.99, 26.74], [-5.49, 1.87, 38.02], [-7.26, 1.03, 36.19], [-5.49, 1.87, 34.26], [-7.27, 1.03, 32.33], [-5.46, 1.88, 30.41], [-7.26, 1.1, 28.51], [-5.56, 1.81, 26.64]], "relaxed_positions_A": [[-5.08, 7.37, 6.96], [-3.63, 3.79, 6.78], [-3.63, 6.57, 6.9], [-5.08, 1.39, 7.09], [-3.63, 2.33, 7.49], [-3.63, 5.01, 7.86], [-5.08, 5.27, 8.81], [-3.63, 2.35, 9.25], [-5.08, 2.41, 10.19], [-5.08, 5.4, 10.55], [-3.63, 6.23, 10.99], [-5.08, 1.01, 11.21], [-5.08, 3.8, 11.21], [-3.63, 0.22, 11.7], [-5.08, 3.58, 12.94], [-3.63, 7.6, 13.42], [-3.63, 2.78, 13.44], [-5.08, 5.17, 13.64], [-3.63, 6.0, 14.09], [-3.63, 1.38, 14.46], [-5.08, 1.41, 15.41], [-3.63, 6.19, 15.81], [-5.08, 6.22, 16.76], [-5.08, 1.59, 17.13], [-3.63, 2.43, 17.58], [-5.08, 4.82, 17.78], [-5.08, 0.0, 17.8], [-3.63, 4.01, 18.28], [-5.08, 7.38, 19.52], [-3.63, 3.82, 19.99], [-3.63, 6.58, 20.04], [-5.07, 1.38, 20.18], [-3.62, 2.22, 20.63], [-3.63, 5.18, 21.07], [-5.1, 5.2, 22.02], [-3.61, 2.45, 22.33], [-5.04, 2.41, 23.31], [-5.07, 5.18, 23.76], [-3.62, 6.02, 24.16], [-5.04, 0.82, 24.01], [-4.97, 3.65, 24.47], [-3.57, 0.16, 24.64], [-2.18, 7.37, 6.96], [-0.72, 3.79, 6.78], [-0.73, 6.57, 6.9], [-2.18, 1.39, 7.09], [-0.73, 2.33, 7.49], [-0.73, 5.01, 7.86], [-2.18, 5.27, 8.81], [-0.73, 2.35, 9.25], [-2.18, 2.41, 10.19], [-2.18, 5.4, 10.55], [-0.73, 6.23, 10.99], [-2.18, 1.01, 11.21], [-2.18, 3.8, 11.21], [-0.73, 0.22, 11.7], [-2.18, 3.58, 12.94], [-0.73, 7.6, 13.42], [-0.73, 2.78, 13.44], [-2.18, 5.17, 13.64], [-0.73, 6.0, 14.09], [-0.73, 1.38, 14.46], [-2.18, 1.41, 15.41], [-0.73, 6.19, 15.81], [-2.18, 6.22, 16.76], [-2.18, 1.59, 17.13], [-0.73, 2.43, 17.58], [-2.18, 4.82, 17.78], [-2.18, 0.0, 17.8], [-0.73, 4.01, 18.28], [-2.18, 7.38, 19.52], [-0.72, 3.82, 19.98], [-0.72, 6.58, 20.05], [-2.17, 1.39, 20.17], [-0.71, 2.22, 20.61], [-0.73, 5.17, 21.07], [-2.17, 5.18, 22.03], [-0.7, 2.45, 22.3], [-2.14, 2.33, 23.24], [-2.19, 5.14, 23.77], [-0.75, 5.98, 24.36], [-2.13, 0.7, 23.81], [-2.11, 3.57, 24.43], [-0.7, 0.08, 24.56], [0.72, 7.37, 6.96], [-6.53, 3.79, 6.78], [2.18, 6.57, 6.9], [-7.98, 1.39, 7.09], [-6.53, 2.33, 7.49], [-6.53, 5.01, 7.86], [0.73, 5.27, 8.81], [-6.53, 2.35, 9.25], [0.73, 2.41, 10.19], [0.72, 5.4, 10.55], [2.18, 6.23, 10.99], [-7.98, 1.01, 11.21], [0.73, 3.8, 11.21], [-6.53, 0.22, 11.7], [0.73, 3.58, 12.94], [2.18, 7.6, 13.42], [-6.53, 2.78, 13.44], [0.73, 5.17, 13.64], [2.18, 6.0, 14.09], [-6.53, 1.38, 14.46], [-7.98, 1.41, 15.41], [2.18, 6.19, 15.81], [0.73, 6.22, 16.76], [-7.98, 1.59, 17.13], [-6.53, 2.43, 17.58], [0.73, 4.82, 17.78], [-7.98, 0.0, 17.8], [-6.53, 4.01, 18.28], [0.73, 7.38, 19.52], [-6.54, 3.82, 19.99], [2.17, 6.58, 20.05], [-7.96, 1.38, 20.18], [-6.51, 2.22, 20.63], [-6.55, 5.17, 21.08], [0.71, 5.17, 22.07], [-6.48, 2.46, 22.34], [0.75, 2.3, 23.22], [0.7, 5.06, 23.83], [2.13, 5.91, 24.36], [-7.96, 0.69, 23.81], [0.72, 3.47, 24.47], [-6.52, 0.1, 24.57], [1.6, 5.22, 38.03], [-0.17, 4.38, 36.21], [1.6, 5.23, 34.28], [-0.18, 4.38, 32.35], [1.59, 5.22, 30.43], [-0.17, 4.4, 28.45], [1.67, 5.3, 26.61], [-0.98, 6.07, 38.03], [-2.76, 5.22, 36.21], [-0.98, 6.07, 34.28], [-2.76, 5.23, 32.35], [-0.99, 6.06, 30.42], [-2.75, 5.17, 28.44], [-0.99, 6.05, 26.55], [-3.56, 6.91, 38.03], [-5.34, 6.07, 36.21], [-3.56, 6.91, 34.28], [-5.34, 6.07, 32.35], [-3.56, 6.9, 30.41], [-5.33, 6.01, 28.51], [-3.61, 6.95, 26.74], [0.63, 2.69, 38.03], [-1.14, 1.85, 36.21], [0.63, 2.69, 34.28], [-1.14, 1.85, 32.35], [0.64, 2.71, 30.42], [-1.12, 1.95, 28.48], [0.63, 2.81, 26.46], [-1.95, 3.53, 38.03], [-3.72, 2.69, 36.21], [-1.95, 3.54, 34.28], [-3.72, 2.69, 32.35], [-1.94, 3.54, 30.44], [-3.7, 2.72, 28.5], [-2.02, 3.5, 26.47], [-4.53, 4.38, 38.03], [-6.3, 3.54, 36.21], [-4.53, 4.38, 34.28], [-6.3, 3.54, 32.35], [-4.52, 4.37, 30.43], [-6.31, 3.54, 28.47], [-4.6, 4.23, 26.5], [-0.33, 0.16, 38.03], [0.79, 6.91, 36.21], [-0.34, 0.16, 34.28], [0.79, 6.91, 32.35], [-0.33, 0.17, 30.41], [0.79, 6.89, 28.54], [-0.35, 0.2, 26.8], [-2.91, 1.0, 38.03], [-4.69, 0.16, 36.21], [-2.92, 1.0, 34.28], [-4.69, 0.16, 32.35], [-2.91, 1.01, 30.41], [-4.69, 0.13, 28.52], [-2.94, 0.97, 26.73], [-5.49, 1.85, 38.03], [-7.27, 1.0, 36.21], [-5.5, 1.85, 34.28], [-7.27, 1.01, 32.35], [-5.48, 1.85, 30.42], [-7.26, 1.05, 28.51], [-5.56, 1.81, 26.66]], "largest_force_eV_per_A": 0.052}, "notes_on_the_results": {"warnings": ["The slab of Si₃N₄ carries a field, by which its levels are put 0.28 eV higher at the interface than in its middle. The values are less sure for that.", "Alone, the slab of Si₃N₄ has states deep in its gap, as a face that isn't fully reconstructed does. Its bare levels, the dipole and the work may therefore be far from a real surface's, and so may the line-up where the crystals hardly bond."]}, "run_times": ["structure search with the learned potential PET-MAD and D3 (189 atoms): 713 s on 16 vCPUs (AMD EPYC).", "r²SCAN+rVV10 potentials and edges of a bulk crystal in our DFT code (14 atoms): 7 s on 16 vCPUs (AMD EPYC).", "HSE06 band edges of a bulk crystal in our DFT code (14 atoms): 12 s on 16 vCPUs (AMD EPYC).", "r²SCAN+rVV10 relaxation of a slab in our DFT code, 3 runs (63 to 189 atoms): 47 to 280 s each on 16 vCPUs (AMD EPYC).", "r²SCAN+rVV10 single point of a slab in our DFT code, 3 runs (63 to 189 atoms): 71 to 360 s each on 16 vCPUs (AMD EPYC)."]}